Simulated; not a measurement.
{"property": "segregation of a dopant, solute or vacancy to a planar fault", "host": "AlN", "host_structure": "wurtzite", "fault": "I2 stacking fault on (0 0 0 1)", "guest": "Zr on a site of Al, at a charge of +1", "series": ["Guests on sites of Al at the I2 stacking fault on (0 0 0 1) in wurtzite AlN"], "definition": "A segregation energy is that of the cell with the guest at a site, less that with it at the reference, 12.2 Å from the fault's middle. A negative one means that the fault binds the guest. The cell has a uniform background of opposite charge, and no free carriers. The record is for this charge alone, which needn't be the stable one. The fault is polar: in r²SCAN an electron's potential energy steps by −0.576 eV across it, as the height rises towards the cation face. So a positive guest lies 0.576 eV higher anywhere above the fault, until free carriers screen the step. Its energies are shifted to count from the crystal on the other side, with the repeated cell's own field taken out. Every method takes r²SCAN's step, so they agree more than they otherwise would.", "method": "r²SCAN, with plane waves and PAW, in a fixed periodic cell of 240 sites, in which the faults lie 25 Å apart and the guest 10.8 Å from its images. The learned potential PET-MAD, which knows no charge, relaxed 24 starts, with the guest or its neighbours pushed off each site. r²SCAN relaxed every atom, from each ideal site, shaken and without symmetry. The plane waves faded out smoothly about a cutoff of 510 eV, with Gaussian smearing of 0.01 eV, and energies are taken to zero width. The k-mesh was 2×2×1, shifted off Γ. The DFT code's search for lower electronic states ran on each final structure, and included magnetic ones. HSE06 and PBEsol repeated the main sites as single points on r²SCAN's structures, at 480 and 480 eV. The structures were scaled by 1.002 for PBEsol, which brings the pure host to that functional's own volume. There is no spin–orbit coupling, and no vibration or temperature. Neighbours are listed out to 2.30 Å, or to 1.22 times the nearest one's distance if that is more.", "known_errors": "No segregation energy has been checked against a measurement. Wider or longer cells moved ten guests' energies by 0.003 eV (3%) on average, and at most by 0.019. A search with about three times the starts, and harder shakes, changed one of 32 cases drawn at random by over 0.01 eV: an interstitial H, by 0.08. None of those guests had a lone pair.", "segregation_energy_on_the_site_nearest_the_fault's_middle_eV": {"r2SCAN": 0.378, "HSE06": 0.379, "PBEsol": 0.369}, "agreement": "The methods agree on the sign. They span 0.01, or 3% of their mean size.", "lowest_site_near_the_fault": {"height_ang": -4.71, "segregation_energy_eV": {"r2SCAN": 0.013, "HSE06": 0.011, "PBEsol": 0.021}}, "sites": [{"height_ang": 0.3, "segregation_energy_eV": {"r2SCAN": 0.378, "HSE06": 0.379, "PBEsol": 0.369}, "r2SCAN": {"without_the_guest": {"stacking": "cubic", "neighbours_ang": "3 N at 1.894, 1 N at 1.908", "bader_charge_e": 2.49}, "neighbours_ang": "3 N at 2.039, 1 N at 2.061", "move_off_the_site_ang": 0.03, "bader_charge_e": 2.28, "gap_on_a_mesh_that_misses_the_band_edges_eV": 4.16}}, {"height_ang": -2.22, "segregation_energy_eV": {"r2SCAN": 0.027, "HSE06": 0.03, "PBEsol": 0.039}, "r2SCAN": {"without_the_guest": {"stacking": "cubic", "neighbours_ang": "3 N at 1.890, 1 N at 1.909", "bader_charge_e": 2.5}, "neighbours_ang": "3 N at 2.037, 1 N at 2.076", "move_off_the_site_ang": 0.09, "bader_charge_e": 2.3, "gap_on_a_mesh_that_misses_the_band_edges_eV": 4.31}}, {"height_ang": 2.81, "segregation_energy_eV": {"r2SCAN": 0.658}, "r2SCAN": {"without_the_guest": {"stacking": "hexagonal", "neighbours_ang": "4 N at 1.894", "bader_charge_e": 2.5}, "neighbours_ang": "3 N at 2.040, 1 N at 2.045", "move_off_the_site_ang": 0.03, "bader_charge_e": 2.28, "gap_on_a_mesh_that_misses_the_band_edges_eV": 4.14}}, {"height_ang": -4.71, "segregation_energy_eV": {"r2SCAN": 0.013, "HSE06": 0.011, "PBEsol": 0.021}, "r2SCAN": {"without_the_guest": {"stacking": "hexagonal", "neighbours_ang": "3 N at 1.890, 1 N at 1.896", "bader_charge_e": 2.5}, "neighbours_ang": "3 N at 2.038, 1 N at 2.061", "move_off_the_site_ang": 0.09, "bader_charge_e": 2.31, "gap_on_a_mesh_that_misses_the_band_edges_eV": 4.56}}, {"height_ang": 10.29, "segregation_energy_eV": {"r2SCAN": 0.577}, "r2SCAN": {"without_the_guest": {"stacking": "hexagonal", "neighbours_ang": "3 N at 1.890, 1 N at 1.896", "bader_charge_e": 2.5}, "neighbours_ang": "3 N at 2.039, 1 N at 2.060", "move_off_the_site_ang": 0.09, "bader_charge_e": 2.31, "gap_on_a_mesh_that_misses_the_band_edges_eV": 4.31}}, {"height_ang": -12.18, "role": "the reference", "stands_at_eV": 0.0, "r2SCAN": {"without_the_guest": {"stacking": "hexagonal", "neighbours_ang": "3 N at 1.890, 1 N at 1.896", "bader_charge_e": 2.5}, "neighbours_ang": "3 N at 2.038, 1 N at 2.061", "move_off_the_site_ang": 0.09, "bader_charge_e": 2.31, "gap_on_a_mesh_that_misses_the_band_edges_eV": 4.4}}], "clean_fault_r2SCAN": {"energy_mJ_per_m2": 210, "expansion_along_the_normal_ang": 0.069, "volume_for_each_site_ang3": 10.44}, "perfect_crystal_r2SCAN": {"space_group": "P6_3mc (186)", "unstrained_cell_to_which_the_indices_refer": {"a_ang": 3.107, "b_ang": 3.107, "c_ang": 4.979, "alpha": 90.0, "beta": 90.0, "gamma": 120.0}, "bulk_modulus_at_fixed_shape_and_sites_GPa": 211, "unstrained_gap_eV": 4.91}, "structures_r2SCAN": {"about": "The atoms are those nearest the guest, in Å from it, with z along the fault's normal.", "cell_ang": [[9.321, -5.382, 0.0], [0.0, 10.763, 0.0], [-1.554, -0.897, 24.964]], "at_a_height_of_0.3_ang": ["Zr 0.000 0.000 0.000", "N -1.676 -0.968 -0.639", "N 0.000 1.936 -0.639", "N 1.676 -0.968 -0.639", "N 0.000 0.000 2.061", "Al -1.590 -0.918 -2.571", "Al 0.000 1.835 -2.571", "Al 1.589 -0.918 -2.571", "Al 1.587 2.749 0.024", "Al 3.174 0.000 0.024", "Al -1.587 -2.748 0.024", "Al 1.587 -2.748 0.024", "Al -3.174 0.000 0.024", "Al -1.587 2.749 0.024", "Al 0.000 -1.836 2.595", "Al -1.590 0.918 2.595", "Al 1.590 0.918 2.595"], "at_the_reference": ["Zr 0.000 0.000 0.000", "N -1.694 -0.978 -0.574", "N 1.694 -0.978 -0.574", "N 0.000 1.956 -0.574", "N 0.000 0.000 2.061", "N 0.000 0.000 -2.930", "Al -1.604 -0.926 -2.479", "Al 1.604 -0.926 -2.479", "Al 0.000 1.853 -2.479", "Al 1.585 2.753 0.081", "Al 3.177 -0.004 0.081", "Al -1.592 -2.750 0.081", "Al 1.592 -2.750 0.081", "Al -3.177 -0.004 0.081", "Al -1.585 2.753 0.081", "Al -1.586 -0.916 2.619", "Al 1.586 -0.916 2.619", "Al 0.000 1.832 2.619"]}, "run_times": ["r²SCAN relaxation of the perfect crystal, in the DFT code (4 atoms): 10 s on 8 vCPUs (AMD EPYC).", "r²SCAN relaxation of a fault, with single points of it and of the perfect crystal, in the DFT code, 2 runs (20 to 40 atoms): 39 to 118 s each on 16 vCPUs (AMD EPYC).", "a search of a guest's sites and forms on the learned potential PET-MAD (240 atoms): 199 s on 16 vCPUs (AMD EPYC).", "r²SCAN runs of the wide cell without a guest, in the DFT code, 2 runs (240 atoms): 18 to 79 s each on 16 vCPUs (AMD EPYC, Intel Xeon).", "r²SCAN relaxation and single point of a guest at one site, in the DFT code, 6 runs (240 atoms): 201 to 844 s each on 16 vCPUs (AMD EPYC, Intel Xeon).", "HSE06 single points on r²SCAN's structures, in the DFT code (240 atoms): 1,990 s on 32 vCPUs (AMD EPYC 9755).", "PBEsol search for the perfect crystal's volume, in the DFT code (4 atoms): 4 s on 8 vCPUs (AMD EPYC).", "PBEsol single points on r²SCAN's structures, in the DFT code, 4 runs (240 atoms): 95 to 168 s each on 16 vCPUs (AMD EPYC 9755, Intel Xeon 6975P-C)."]}